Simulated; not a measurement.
{"series": "Clean interfaces of Si-terminated NiSi2(111) with liners and caps", "what_changes": "the partner, with the strain and turn that fit it", "about": "These values are gathered from the members' own records, and the series may have further members that aren't given here. A pair of members is compared in the methods that have both. The methods disagree on it if two put it in opposite orders, each by more than any stated margin, and it's otherwise too close to tell if one is within that margin. Signs are counted likewise. A percentage is null where the mean size is within the margin. Agreement between methods doesn't show that they're right.", "quantities": [{"quantity": "the work of adhesion, in J/m²", "methods_and_checks": ["The other methods are single points on those structures, scaled to their own volumes of the wire. This sort missed its lab check, of works of adhesion. Differences between pairs were off by 1.35 J/m², or 143% of their measured size. Ours was the weakest of the one to three interfaces that we calculated for a pair. Those are at 0 K, and their bare faces can be far more reactive than real ones, while most measurements were made hot."], "members": [{"member": "coincidence interface of Si-terminated NiSi2(111) with N-terminated TiN(111)", "note": "The searches didn't all end on one form, so a lower one may have been missed. At this strain the bare N-terminated face is metastable. ", "r²SCAN": 2.26, "r²SCAN+rVV10": 2.8, "PBEsol": 2.69, "RPBE": 1.58}, {"member": "coincidence interface of Si-terminated NiSi2(111) with Si-terminated 3C-SiC(111)", "note": "For the parted cell the DFT code warned of changed_order (in r²SCAN, r²SCAN+rVV10, PBEsol and RPBE). For the parted cell with a perfect face the DFT code warned of changed_order (in r²SCAN, r²SCAN+rVV10, PBEsol and RPBE).", "r²SCAN": 2.63, "r²SCAN+rVV10": 3.04, "PBEsol": 2.91, "RPBE": 2.23}, {"member": "coincidence interface of Si-terminated NiSi2(111) with Ti-terminated TiN(111)", "note": "For the parted cell the DFT code warned of unconfirmed_state (in PBEsol and RPBE).", "r²SCAN": 3.46, "r²SCAN+rVV10": 3.93, "PBEsol": 3.65, "RPBE": 2.96}, {"member": "coincidence interface of Si-terminated NiSi2(111) with Ta-terminated WC-type TaN(0001)", "r²SCAN": 3.55, "r²SCAN+rVV10": 4.09, "PBEsol": 3.7, "RPBE": 3.01}, {"member": "coincidence interface of Si-terminated NiSi2(111) with O-terminated α-quartz SiO2(0001)", "note": "The searches didn't all end on one form, so a lower one may have been missed. Every layer of the partner has left its own lattice, by 0.22 Å or more, so the values are for that distorted crystal. The bare, oxygen-rich face pairs its oxygens in ways that differ from case to case, and the lowest wasn't searched for, so its works may be high.", "r²SCAN": 4.92, "r²SCAN+rVV10": 5.18, "PBEsol": 4.69, "RPBE": 4.09}], "agreement": {"margin": 0.05, "all methods": {"on_each_member's_sign": {"agree": 5, "disagree": 0}, "on_each_pair's_order": {"agree": 9, "disagree": 0, "too_close_to_tell": 1}}, "r²SCAN+rVV10 against r²SCAN": {"on_each_member's_sign": {"agree": 5, "disagree": 0}, "on_each_pair's_order": {"agree": 10, "disagree": 0}, "mean_difference": 0.444, "mean_absolute_difference_as_percent_of_the_mean_size": 13.2, "mean_absolute_difference_in_changes_between_members_as_percent_of_their_mean_size": 11.1}, "PBEsol against r²SCAN": {"on_each_member's_sign": {"agree": 5, "disagree": 0}, "on_each_pair's_order": {"agree": 9, "disagree": 0, "too_close_to_tell": 1}, "mean_difference": 0.164, "mean_absolute_difference_as_percent_of_the_mean_size": 7.6, "mean_absolute_difference_in_changes_between_members_as_percent_of_their_mean_size": 23.2}, "RPBE against r²SCAN": {"on_each_member's_sign": {"agree": 5, "disagree": 0}, "on_each_pair's_order": {"agree": 9, "disagree": 0, "too_close_to_tell": 1}, "mean_difference": -0.59, "mean_absolute_difference_as_percent_of_the_mean_size": 17.5, "mean_absolute_difference_in_changes_between_members_as_percent_of_their_mean_size": 16.7}}}]}